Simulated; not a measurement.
{"reaction": "MoO2F2 + SiF2 → MoO2(SiF3)F", "what": "Insertion in the gas: SiF2 inserts into the Mo–F bond.", "about": "One reaction of two uncharged molecules in the gas. The first is a precursor for atomic layer or chemical vapour deposition, a fragment of one or the product of its earlier exchanges, and the other a co-reactant, etchant, by-product or radical that it may meet. Such reactions run where doses overlap, and are only analogues of those on a surface. The reaction was listed by rule, so the same pair may react faster in another way, and its molecules may never have been made. Each is taken as a monomer, though some, such as BH3 and many of Al's, dimerise. Formulas show which atoms are joined, and no multiple bonds.", "method": {"program": "PySCF 2.15.1, in Gaussian basis sets with density fitting. Elements beyond Kr have scalar-relativistic core potentials, and lighter ones no relativity.", "search": "The learned potential OrbMol-v2 searched each molecule's shapes, conformers and spins. It sought the path from random guesses with the bonds half made, and by drawing the free molecules together, and followed each saddle down on both sides. Isomers of one complex are taken to interconvert freely.", "structures": "The lowest few forms of each molecule and the lowest path's saddles were relaxed in ωB97X-D3(BJ), in def2-TZVP with def2-SVP on C and H. So were that path's intermediates, and the reactants' complex and the deepest one where the potential binds them by over 34 kJ/mol, in one whole spin. That functional also gave the harmonic vibrations (by finite differences), the dipoles, the Mayer bond orders and the Hirshfeld charges, whose free atoms are spherical, spin-restricted Hartree–Fock ones.", "energies": "Single points on those structures in def2-TZVPD, with no counterpoise correction. ωB97M-V is the main method, and each molecule has the spin that is lowest in it. Open shells are unrestricted, and so is a singlet saddle, pair's complex or molecule with a partly filled d shell, where ωB97X-D3(BJ) finds that lower. Those states were tested for stability only in that functional, from which the others start. The d⁰ molecules of Cr, Ru and Os were tested too, unless a doubt says otherwise, but are taken as open shells only where all four functionals prefer that by 8 kJ/mol or more, since exact exchange favours it. Other singlet molecules are restricted and untested. r²SCAN has no exact exchange, and usually puts barriers too low. Spin–orbit coupling is left out, but for the levels of free O, OH and halogen atoms, which are from separate first-order PBE0 runs in our DFT code.", "CCSD(T)": "On restricted Hartree–Fock orbitals with a frozen core, in def2-TZVPP, plus MP2's change on going to def2-QZVPP. It isn't extrapolated to a complete basis. Transition metals' outer s and p shells, and the d shells of Ga to Br and In to I, are correlated in these valence bases with no counterpoise correction, which overbinds their saddles and complexes (by up to 26 kJ/mol, or 39%, in a few tests in MP2).", "thermal_terms": "Ideal gases at 1 bar, of rigid rotors with unscaled harmonic vibrations, each in one conformer. The entropy of modes under about 100 cm⁻¹ is damped by Grimme's formula. All the methods share these terms.", "rates": "Transition-state theory from the free reactants over each saddle, with Eckart's tunnelling. That is in series with their meeting, as hard spheres 5 Å across, and with the products' parting, by detailed balance with such a meeting (or for a single product, with its falling apart at kT/h). They're forward rates, in the limit of high pressure, with any complex in a steady state. An error of 10 kJ/mol changes one eightfold at 300 °C. The shared entropies' error can be tenfold too, and isn't in the spread."}, "known_errors": ["Against measurements on small molecules, ωB97M-V missed three of our five marks. Its reaction enthalpies are off by 7 kJ/mol on average (8%) in 27 cases with no transition metal, which passed, and by 20 (24%) in 14 with one, which missed. Its 16 rates of abstraction are off threefold on average, which passed. Its 12 other rates are off twentyfold, and their changes between like cases by 106%, which missed. The worst are its only two of transition metals: Ti(NMe2)4 with NH3 is ten million times too slow, for no known reason, and Fe(CO)4 with H2, which changes spin, 20,000 times too fast. Its 20 activation energies are off by 7 kJ/mol (42%), which missed. In that order CCSD(T), which lacks that Ti case, is off by 6%, 16%, elevenfold, eightfold and 21%. Four more cases have no calculated rate. Nearly all the rates are of silanes and germanes, and none is of Mo, W, Ru, Rh or Ir, nor of an exchange between centres, a silylation, an addition to an oxo or a transfer of O.", "In 47 random cases with a rate, most of them small, a separate search from other random starts gave one over ten times higher in 1 (2%), by 300,000 times, and over ten times lower in 2.", "DFT refines only the potential's lowest saddle for a stage, unless that fails. "], "molecules": {"MoO2F2": {"spin": "singlet", "reacting_bonds": ["Mo–F 1.84 Å, order 0.82"], "charges_e": ["Mo +1.10"], "dipole_D": 0.82, "symmetry_number": 2}, "SiF2": {"spin": "singlet", "dipole_D": 1.09, "symmetry_number": 2}, "MoO2(SiF3)F": {"spin": "singlet", "reacting_bonds": ["Mo–Si 2.56 Å, order 0.91", "Si–F 1.58 Å, order 1.17"], "charges_e": ["Mo +0.91", "Si +0.45"], "dipole_D": 1.23, "symmetry_number": 1}}, "the_parted_bond_in_the_product": "Mo–F 3.45 Å, order 0.02", "reaction_enthalpy_at_298_K_kJ_mol": {"ωB97M-V": -145.9, "PW6B95-D3(BJ)": -153.8, "PBE0-D3(BJ)": -163.2, "r²SCAN-D4": -160.5, "CCSD(T)": -165.8, "range": "19.9 kJ/mol, 13% of their mean size", "signs": "agree"}, "of_which_zero_point_kJ_mol": 7.4, "reaction_entropy_at_298_K_J_mol_K": -155.4, "ωB97M-V_reaction_free_energy_at_1_bar_kJ_mol": {"100 °C": -87.1, "200 °C": -70.5, "300 °C": -53.9, "400 °C": -37.4}, "paths": [{"whole_spin": "singlet", "tries": 64, "path": "The lowest found. A lower one may exist.", "stages": [{"no_barrier": "On the potential the free reactants can fall together into the product with no barrier. ωB97X-D3(BJ) single points at 21 places on that approach, from +0 to -194 kJ/mol over those molecules in their lowest spins, show none over 4 kJ/mol, though one between two of them wouldn't show, and that functional and basis tend to bind more than ωB97M-V does."}], "lowest_complexes_found": [{"what": "the reactants' complex", "enthalpy_over_the_free_reactants_at_298_K_kJ_mol": {"ωB97M-V": -30.3, "PW6B95-D3(BJ)": -35.1, "PBE0-D3(BJ)": -33.0, "r²SCAN-D4": -44.3, "range": "14.0 kJ/mol, 39% of their mean size", "signs": "agree"}, "entropy_at_298_K_J_mol_K": -160.0, "parting": ["Mo–F 1.82 Å, order 0.89"], "forming": ["Mo–Si 3.10 Å, order 0.11", "Si–F 3.69 Å, order 0.00"], "other_bonds_between_the_two": ["Mo–F 2.37 Å, order 0.21", "O–Si 2.10 Å, order 0.40"], "charge_on_the_first_reactants_atoms_e": 0.1}]}], "rates": {"no_saddle": "The methods enter only by the reaction's free energy, so their agreement says nothing of the rate's error.", "°C": [100, 200, 300, 400], "log10_rate_constant_cm3_per_molecule_and_s": {"hard spheres": [-9.5, -9.4, -9.4, -9.4]}, "ωB97M-V_log10_chance_per_collision": [0.0, 0.0, 0.0, 0.0], "ωB97M-V_limited_at_300_°C_by": "the reactants' meeting, so this is only a ceiling, and the need to line up can make the real rate far lower"}, "doubts": ["A single product has to lose its energy in collisions, so at a reactor's low pressure the rate can be far lower, or the product may fall apart in another way.", "Some of these results are doubtful; see the notes after them."], "notes_on_the_results": {"doubts": ["In ωB97X-D3(BJ) MoO2(SiF3)F has a singlet form at least 52 kJ/mol lower, in which a new Si–O bond has formed, so it may not last."]}, "run_times": ["search over shapes, conformers and spins, with the learned potential OrbMol-v2, 3 runs (3 to 8 atoms): 10 to 27 s each on 4 vCPUs (AMD EPYC, Intel Xeon).", "ωB97X-D3(BJ) relaxations and vibrations, and single points in four functionals, in PySCF, 2 runs (5 to 8 atoms): 117 to 456 s each on 8 vCPUs (AMD EPYC).", "ωB97X-D3(BJ) relaxations and vibrations, and single points in four functionals, in PySCF (3 atoms): 40 s on 4 vCPUs (AMD EPYC).", "search for a reaction's path, with the learned potential OrbMol-v2 (8 atoms): 126 s on 16 vCPUs (Intel Xeon).", "ωB97X-D3(BJ) single points along a path, in PySCF (8 atoms): 249 s on 8 vCPUs (AMD EPYC).", "ωB97X-D3(BJ) relaxation of a complex, its vibrations, and single points in four functionals, in PySCF (8 atoms): 582 s on 8 vCPUs (AMD EPYC).", "CCSD(T) in a triple-zeta basis, and MP2 in that and a quadruple-zeta one, in PySCF (5 atoms): 209 s on 8 vCPUs (AMD EPYC).", "CCSD(T) in a triple-zeta basis, and MP2 in that and a quadruple-zeta one, in PySCF (3 atoms): 43 s on 4 vCPUs (AMD EPYC).", "CCSD(T) in a triple-zeta basis, and MP2 in that and a quadruple-zeta one, in PySCF (8 atoms): 1,299 s on 16 vCPUs (Intel Xeon)."]}